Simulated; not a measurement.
{"property": "local vibrational modes of a defect", "host": "4H-SiC", "formula": "SiC", "defect": "an interstitial O", "symbol": "O_i", "charge": "-2", "space_group_of_the_host": "P6_3mc", "series": ["Local modes of an interstitial atom in 4H-SiC", "Local modes of O_i in 4H-SiC, by charge", "Local modes of O_i(-2) across hosts"], "method": "Every value is calculated by DFT, and not measured, in the plane-wave PAW program VASP 6.6.1, and is in the meta-GGA r²SCAN unless it's under another method's name. The cell has 96 sites, on the lattice of r²SCAN in our DFT code, with one mean-value k-point, a cutoff of 500 eV and the PAW files C_GW_new, O_GW_new and Si. Its charge has a uniform background, and its forces no correction for that. Each run began with a rough one in PBEsol, from neutral atoms, whose mismatch in charge can set off a BRMIX warning there. The form and spin that it starts from were the lowest at this charge in HSE06, in a search of many sites, shapes and spins in our DFT code, on an earlier build, in which this charge is stable for some Fermi levels. That leaves out states whose carrier spreads into the host's bands. Such a search misses a lower form in about 4% of cases. r²SCAN relaxed that start, and moved the light atom (O#1) by ±0.02 Å along three axes. The other force constants began as the perfect supercell's in r²SCAN, with guessed springs for new bonds. Those that a local mode needs were then calculated, by further moves along it, until at least 95% of it lay along calculated moves. That analysis is by our own code. To compare methods, the screened hybrid HSE06 and the GGAs PBEsol and RPBE were each set to relax the defect in that cell, and to move one light atom there along its stiffest axis. All keep that one lattice. Each method's own would change its values. There is no dispersion term, spin–orbit coupling, temperature or zero-point expansion of the lattice.", "lab_check": "For modes of heavier atoms, r²SCAN passed a check against 45 measured lines in semiconductors, with none in an oxide. It found no mode for one. Its harmonic values of the rest were 2.0% off on average and 9% at worst, and its changes between defects in one host were 8% off, with the right sign in 269 of the 270 that were over 3%. HSE06 was about 2% off, and PBEsol and RPBE 3 to 4% too low. Over both H and heavier atoms, 45 isotope shifts were 4.6% off. Most of the measured lines were read in abstracts, reviews and tables, and no mode in a gap of the host's bands was among them.", "known_error": "In 95 defects in oxides, nitrides and other crystals with wide gaps, a cell of about twice this size changed local modes by 0.5% on average and 2.6% at most, but for one that relaxed otherwise. A 2×2×2 k-mesh changed those of about 120 defects by 0.2% on average and 3% at most. Harder PAW files at 950 eV changed 115 defects' modes by 0.5% on average and 7% at most. Moving every atom changed three defects' by at most 0.2%. A mode near a band's edge can count as local in one cell and not in another, and one can be missed if it's weakly localised, above all in a gap, or if it lies mostly on a displaced neighbour. Under 1,000 cm⁻¹ HSE06's values, which come from its forces, are now and then rough. ", "definitions": "A local mode here lies outside the perfect crystal's phonon bands (over 1% above their top, or in a gap and 2.5% clear of them), and has at least 30% of its kinetic energy on the light atoms and their neighbours. The defect's other atoms may have modes of their own, which are given apart, and only where they were calculated and lie over 2% above the bands. The point group is that of the atoms within about 3 Å of the defect, to 0.05 Å. Modes that it makes degenerate are given as one, at their mean, since the cell's shape and its k-points can split them, and can lower the point group too. Wavenumbers are harmonic unless they're called anharmonic, and are for each element's commonest isotope. Whether a mode shows in infrared absorption or Raman scattering isn't calculated. A light atom's force constants and own wavenumbers are with every other atom held, along its three principal axes, and aren't lines of a spectrum. Its quartiles are those of the wavenumbers among which its kinetic energy along that axis is shared once all atoms move. Inside the host's bands these are rough, since they rest mostly on the perfect crystal's force constants, and are no sharp lines. A small v is a vacancy.", "notes": ["The partly guessed force constants suggest a further mode above the host's bands, on the defect's other atoms. It wasn't calculated, and may be false."], "structure_in_r²SCAN": {"shape": "One O lies between the sites, with 4 Si at 1.77 to 1.79 Å and 2 C at 2.31 Å.", "point_group": "C3v", "atoms_Å": {"O#1": "0.000 0.000 0.000", "Si#2": "0.002 -0.001 1.768", "Si#3": "-1.454 0.838 -0.623", "Si#4": "1.457 0.838 -0.622", "Si#5": "0.001 -1.683 -0.623"}, "largest_force_left_eV/Å": 0.009}, "electrons_in_r²SCAN": {"net_spin_μB": 0, "least_gap_within_one_spin_at_the_k_point_eV": 2.95, "energies_of_other_net_spins_above_it_unrelaxed_eV": {"2 μB": 2.99}}, "top_of_the_host's_phonon_bands_in_r²SCAN": "956 cm⁻¹, from the force constants of a perfect cell of 160 sites. Those lack the long-range field of the longest longitudinal optical waves, which may lie higher, or in a gap. Without that field a gap among the optical bands can also close, and a mode in it then isn't listed.", "local_modes": "In r²SCAN none was found about O#1, whose motion is shared among the host's own modes, or only weakly localised.", "light_atoms_in_r²SCAN": [{"atom": "O#1", "neighbours_Å": {"Si#2": 1.768, "Si#3": 1.79, "Si#4": 1.792, "Si#5": 1.794}, "principal_axes": [{"axis": "0.03 -0.05 1.00", "force_constant_eV/Å²": 26.3, "own_wavenumber_cm⁻¹": 669, "quartiles_cm⁻¹": [560, 620, 630]}, {"axis": "0.96 -0.28 -0.04", "force_constant_eV/Å²": 23.0, "own_wavenumber_cm⁻¹": 625, "quartiles_cm⁻¹": [530, 560, 610]}, {"axis": "0.28 0.96 0.04", "force_constant_eV/Å²": 22.8, "own_wavenumber_cm⁻¹": 623, "quartiles_cm⁻¹": [520, 560, 590]}]}], "own_wavenumber_of_O#1_along_its_stiffest_axis": {"by_method_cm⁻¹": {"r²SCAN": 669, "HSE06": 668, "PBEsol": 649, "RPBE": 651}, "methods'_range_as_%_of_their_mean": 3.0}, "bonds_by_method_Å": {"mean from O#1 to Si#2, Si#3, Si#4 and Si#5": {"r²SCAN": 1.786, "HSE06": 1.785, "PBEsol": 1.794, "RPBE": 1.797}}, "host_crystal": {"primitive_cell_Å": ["3.0779 0.0000 0.0000", "-1.5390 2.6655 0.0000", "0.0000 0.0000 10.0772"], "supercell_matrices": {"96 sites": [[4, 2, 0], [-2, 2, 0], [1, 2, 1]]}}, "run_times": ["r²SCAN relaxation, force constants and local modes, in VASP, in the small cell (97 atoms): 961 s on 16 vCPUs (AMD EPYC).", "HSE06 relaxation and displacements, in VASP, in the small cell (97 atoms): 641 s on 32 vCPUs (Intel Xeon).", "PBEsol relaxation and displacements, in VASP, in the small cell (97 atoms): 174 s on 16 vCPUs (AMD EPYC).", "RPBE relaxation and displacements, in VASP, in the small cell (97 atoms): 282 s on 16 vCPUs (AMD EPYC).", "r²SCAN single point at another spin, in VASP, in the small cell (97 atoms): 133 s on 16 vCPUs (AMD EPYC)."]}